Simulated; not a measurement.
{"reaction": "MoO(OH)3Cl + H2O → MoO(OH)4 + HCl", "what": "Protolysis in the gas: the OH of H2O takes the place of Cl on Mo, and that leaves with its H.", "about": "One reaction of two uncharged molecules in the gas. The first is a precursor for atomic layer or chemical vapour deposition, a fragment of one or the product of its earlier exchanges, and the other a co-reactant, etchant, by-product or radical that it may meet. Such reactions run where doses overlap, and are only analogues of those on a surface. The reaction was listed by rule, so the same pair may react faster in another way, and its molecules may never have been made. Each is taken as a monomer, though some, such as BH3 and many of Al's, dimerise. Formulas show which atoms are joined, and no multiple bonds.", "method": {"program": "PySCF 2.15.1, in Gaussian basis sets with density fitting. Elements beyond Kr have scalar-relativistic core potentials, and lighter ones no relativity.", "search": "The learned potential OrbMol-v2 searched each molecule's shapes, conformers and spins. It sought the path from random guesses with the bonds half made, and by drawing the free molecules together, and followed each saddle down on both sides. Isomers of one complex are taken to interconvert freely.", "structures": "The lowest few forms of each molecule and the lowest path's saddles were relaxed in ωB97X-D3(BJ), in def2-TZVP with def2-SVP on C and H. So were that path's intermediates, and the reactants' complex and the deepest one where the potential binds them by over 34 kJ/mol, in one whole spin. That functional also gave the harmonic vibrations (by finite differences), the dipoles, the Mayer bond orders and the Hirshfeld charges, whose free atoms are spherical, spin-restricted Hartree–Fock ones.", "energies": "Single points on those structures in def2-TZVPD, with no counterpoise correction. ωB97M-V is the main method, and each molecule has the spin that is lowest in it. Open shells are unrestricted, and so is a singlet saddle, pair's complex or molecule with a partly filled d shell, where ωB97X-D3(BJ) finds that lower. Those states were tested for stability only in that functional, from which the others start. The d⁰ molecules of Cr, Ru and Os were tested too, unless a doubt says otherwise, but are taken as open shells only where all four functionals prefer that by 8 kJ/mol or more, since exact exchange favours it. Other singlet molecules are restricted and untested. r²SCAN has no exact exchange, and usually puts barriers too low. Spin–orbit coupling is left out, but for the levels of free O, OH and halogen atoms, which are from separate first-order PBE0 runs in our DFT code.", "CCSD(T)": "On restricted Hartree–Fock orbitals with a frozen core, in def2-TZVPP, plus MP2's change on going to def2-QZVPP. It isn't extrapolated to a complete basis. Transition metals' outer s and p shells, and the d shells of Ga to Br and In to I, are correlated in these valence bases with no counterpoise correction, which overbinds their saddles and complexes (by up to 26 kJ/mol, or 39%, in a few tests in MP2).", "thermal_terms": "Ideal gases at 1 bar, of rigid rotors with unscaled harmonic vibrations, each in one conformer. The entropy of modes under about 100 cm⁻¹ is damped by Grimme's formula. All the methods share these terms.", "rates": "Transition-state theory from the free reactants over each saddle, with Eckart's tunnelling. That is in series with their meeting, as hard spheres 5 Å across, and with the products' parting, by detailed balance with such a meeting (or for a single product, with its falling apart at kT/h). They're forward rates, in the limit of high pressure, with any complex in a steady state. An error of 10 kJ/mol changes one eightfold at 300 °C. The shared entropies' error can be tenfold too, and isn't in the spread."}, "known_errors": ["Against measurements on small molecules, ωB97M-V missed three of our five marks. Its reaction enthalpies are off by 7 kJ/mol on average (8%) in 27 cases with no transition metal, which passed, and by 20 (24%) in 14 with one, which missed. Its 16 rates of abstraction are off threefold on average, which passed. Its 12 other rates are off twentyfold, and their changes between like cases by 106%, which missed. The worst are its only two of transition metals: Ti(NMe2)4 with NH3 is ten million times too slow, for no known reason, and Fe(CO)4 with H2, which changes spin, 20,000 times too fast. Its 20 activation energies are off by 7 kJ/mol (42%), which missed. In that order CCSD(T), which lacks that Ti case, is off by 6%, 16%, elevenfold, eightfold and 21%. Four more cases have no calculated rate. Nearly all the rates are of silanes and germanes, and none is of Mo, W, Ru, Rh or Ir, nor of an exchange between centres, a silylation, an addition to an oxo or a transfer of O.", "In 47 random cases with a rate, most of them small, a separate search from other random starts gave one over ten times higher in 1 (2%), by 300,000 times, and over ten times lower in 2.", "DFT refines only the potential's lowest saddle for a stage, unless that fails. "], "molecules": {"MoO(OH)3Cl": {"spin": "singlet", "reacting_bonds": ["Mo–Cl 2.39 Å, order 0.86"], "charges_e": ["Mo +0.99"], "dipole_D": 3.07, "symmetry_number": 1}, "H2O": {"spin": "singlet", "reacting_bonds": ["H–O 0.96 Å, order 1.00"], "dipole_D": 2.05, "symmetry_number": 2}, "MoO(OH)4": {"spin": "singlet", "reacting_bonds": ["Mo–O 1.87 Å, order 1.03"], "charges_e": ["Mo +1.03"], "dipole_D": 3.19, "symmetry_number": 1}, "HCl": {"spin": "singlet", "reacting_bonds": ["H–Cl 1.28 Å, order 0.99"], "dipole_D": 1.26, "symmetry_number": 1}}, "reaction_enthalpy_at_298_K_kJ_mol": {"ωB97M-V": 32.5, "PW6B95-D3(BJ)": 36.3, "PBE0-D3(BJ)": 37.6, "r²SCAN-D4": 30.9, "CCSD(T)": 35.0, "range": "6.7 kJ/mol, 19% of their mean size", "signs": "agree"}, "of_which_zero_point_kJ_mol": -3.6, "reaction_entropy_at_298_K_J_mol_K": -5.1, "ωB97M-V_reaction_free_energy_at_1_bar_kJ_mol": {"100 °C": 34.2, "200 °C": 34.5, "300 °C": 34.7, "400 °C": 34.7}, "paths": [{"whole_spin": "singlet", "tries": 300, "path": "The lowest found. A lower one may exist.", "stages": [{"saddle_between": "the reactants' complex and the products' complex, by descents in DFT", "imaginary_mode_cm-1": "248i", "enthalpy_over_the_free_reactants_at_298_K_kJ_mol": {"ωB97M-V": 4.4, "PW6B95-D3(BJ)": 7.4, "PBE0-D3(BJ)": 1.5, "r²SCAN-D4": -10.1, "CCSD(T)": 8.8, "range": "18.9 kJ/mol, of values near zero", "signs": "differ"}, "of_which_zero_point_kJ_mol": 0.2, "entropy_at_298_K_J_mol_K": -158.6, "parting": ["Mo–Cl 3.17 Å, order 0.24", "H–O 1.44 Å, order 0.22"], "forming": ["Mo–O 2.05 Å, order 0.70", "H–Cl 1.40 Å, order 0.72"], "charge_on_the_first_reactants_atoms_e": 0.06, "structure_Å": "Mo 0.00 0.00 0.00; Cl -0.53 2.53 -1.84; O -1.77 -0.46 -0.28; H -2.42 0.19 -0.58; O 0.63 -0.43 -1.72; H 0.50 0.21 -2.43; O -0.51 1.28 1.27; H 0.03 2.07 1.41; O 0.65 -1.24 0.86; O 1.43 1.46 -0.17; H 0.58 2.23 -1.04; H 2.18 1.16 -0.70"}], "lowest_complexes_found": [{"what": "the reactants' complex", "enthalpy_over_the_free_reactants_at_298_K_kJ_mol": {"ωB97M-V": -49.6, "PW6B95-D3(BJ)": -45.9, "PBE0-D3(BJ)": -43.8, "r²SCAN-D4": -48.8, "range": "5.8 kJ/mol, 12% of their mean size", "signs": "agree"}, "entropy_at_298_K_J_mol_K": -139.1, "parting": ["Mo–Cl 2.43 Å, order 0.86", "H–O 0.97 Å, order 0.96"], "forming": ["Mo–O 2.52 Å, order 0.26", "H–Cl 3.06 Å, order 0.00"], "charge_on_the_first_reactants_atoms_e": -0.13}]}], "rates": {"°C": [100, 200, 300, 400], "log10_rate_constant_cm3_per_molecule_and_s": {"ωB97M-V": [-15.4, -15.0, -14.8, -14.6], "PW6B95-D3(BJ)": [-15.8, -15.4, -15.1, -14.8], "PBE0-D3(BJ)": [-15.2, -14.7, -14.5, -14.4], "r²SCAN-D4": [-14.1, -13.6, -13.5, -13.5], "CCSD(T)": [-16.0, -15.5, -15.2, -14.9], "range": [1.9, 1.9, 1.7, 1.4]}, "ωB97M-V_log10_chance_per_collision": [-6.1, -5.8, -5.6, -5.5], "ωB97M-V_limited_at_300_°C_by": "a saddle", "ωB97M-V_tunnelling_factor_at_the_highest_saddle": [1.0, 1.0, 1.0, 1.0]}, "run_times": ["search over shapes, conformers and spins, with the learned potential OrbMol-v2, 4 runs (2 to 10 atoms): 10 to 47 s each on 4 vCPUs (AMD EPYC, Intel Xeon).", "ωB97X-D3(BJ) relaxations and vibrations, and single points in four functionals, in PySCF, 2 runs (9 to 10 atoms): 534 to 910 s each on 8 vCPUs (AMD EPYC).", "ωB97X-D3(BJ) relaxations and vibrations, and single points in four functionals, in PySCF, 2 runs (2 to 3 atoms): 8 to 18 s each on 4 vCPUs (AMD EPYC).", "search for a reaction's path, with the learned potential OrbMol-v2, 2 runs (12 atoms): 286 to 501 s each on 16 vCPUs (AMD EPYC).", "ωB97X-D3(BJ) saddle search and vibrations, and single points in four functionals, in PySCF (12 atoms): 1,820 s on 8 vCPUs (Intel Xeon).", "ωB97X-D3(BJ) relaxation of a complex, its vibrations, and single points in four functionals, in PySCF (12 atoms): 831 s on 8 vCPUs (AMD EPYC).", "CCSD(T) in a triple-zeta basis, and MP2 in that and a quadruple-zeta one, in PySCF, 3 runs (9 to 12 atoms): 1,042 to 2,562 s each on 16 vCPUs (AMD EPYC).", "CCSD(T) in a triple-zeta basis, and MP2 in that and a quadruple-zeta one, in PySCF, 2 runs (2 to 3 atoms): 4 to 5 s each on 4 vCPUs (AMD EPYC)."]}